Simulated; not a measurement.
{"material": "P3₁21 Te(10-10) on P6₃/mmc InSe(0001)", "family": "junctions of semiconductors and insulators", "design": {"substrate": "InSe", "film": "Te", "fit": 1}, "method": "One abrupt interface between two stoichiometric slabs in vacuum, at 0 K, with the film strained to the substrate. Indices are on the axes of each space group's standard setting. Each crystal was relaxed beforehand in r²SCAN+rVV10 in VASP. The learned potential PET-MAD ranked its faces and endings, and with D3 chose the arrangement, and but for magnetic metals and some other magnets set the film's thinning and inner displacements and each slab's far face, which DFT holds as they are. r²SCAN+rVV10 in our DFT code (PAW, 480 eV, dipole correction) relaxed up to 6 Å on each side of the interface, and the same atoms of each slab alone, for up to three pairs of endings. The values are those of the pair with the highest work of separation less the cost of its two cuts, which is the potential's less what the bare slabs gain in DFT. Band edges are those of the unstrained bulk crystals in HSE06, plus any spin–orbit shift from r²SCAN in VASP, lined up by the atoms' potentials in each slab's middle, and followed to the interface along any field there.", "check_against_measurements": {"summary": "The valence offsets were compared with published measurements on 103 pairs, whatever face was measured, and the conduction offsets on 40, many of them derived from measured gaps. They were 0.91 and 0.93 eV off (root mean square). Half of the valence offsets were within 0.38 eV, but 19 missed by over 1 eV, and the worst by 3.9 eV. Sorted afterwards, those with a face that is said to be made neutral by a partly filled plane, or with a warning of a field, did no better than predicting no change, and those with a gap of over 6 eV were about 1.2 eV off. The work and the dipole are unchecked. About a fifth of the library was added after this comparison: most of its magnets, ordered alloys and semimetals, every crystal of over 24 atoms, and those with Pr, Nd or a noble gas.", "properties": {"valence offset": {"bar": "missed, with a mean error in a change of 0.92 eV, against a bar of 0.35 and 1.76 for predicting no change", "least_change_taken_as_resolved": "0.95 eV"}, "conduction offset": {"bar": "missed, with a mean error in a change of 0.70 eV, against a bar of 0.35 and 1.42 for predicting no change", "least_change_taken_as_resolved": "0.95 eV"}}}, "warnings": ["Nothing tests how far the two crystals would react in time, or whether this interface could be grown. Other faces, endings or oxygen contents can give very different values."], "substrate": {"formula": "InSe", "space_group": "P6_3/mmc", "lattice_lengths_A": [4.026, 4.026, 16.911], "face": "(0001)", "cells_in_the_ending": 1, "outer_planes_before_relaxing": "Se, In at 1.3 Å", "on_the_relaxed_bare_face": "each element's outermost atom lies at a depth of 0.0 Å for Se and 1.3 Å for In", "hse06_gap_eV": 1.12, "r2scan_rvv10_gap_without_spin_orbit_coupling_eV": 0.81, "spin_orbit_coupling_included": true, "bare_ionisation_energy_eV": 5.69, "bare_electron_affinity_eV": 4.57}, "film": {"formula": "Te", "space_group": "P3_121", "lattice_lengths_A": [4.467, 4.467, 5.95], "face": "(10-10)", "cells_in_the_ending": 1, "outer_planes_before_relaxing": "Te, Te at 1.0 Å, Te at 2.1 Å", "note": "The lattice lengths are the unstrained crystal's, and the bare levels the strained film's.", "hse06_gap_eV": 0.41, "r2scan_rvv10_gap_without_spin_orbit_coupling_eV": 0.34, "spin_orbit_coupling_included": true, "bare_ionisation_energy_eV": 4.67, "bare_electron_affinity_eV": 4.26}, "fit": "6 cells of Te(10-10) on 11 of InSe(0001), with [2-423] along [5-4-10], in 154.4 Å² and 240 atoms; the film is strained by −0.7% and −2.5% in the plane and +2.6% along its normal", "values": {"valence_offset_eV": 0.92, "conduction_offset_eV": 0.21, "work_of_separation_J_per_m2": 0.24, "shortest_distance_across_A": 3.49, "interface_dipole_eV": -0.1, "alignment": "staggered (type II), with the lower conduction edge in InSe and the higher valence edge in Te"}, "standard_errors": {}, "definitions": {"valence_offset_eV": "The film's valence edge less the substrate's.", "conduction_offset_eV": "The film's conduction edge less the substrate's.", "work_of_separation_J_per_m2": "The energy to part the interface into two relaxed slabs, with the film still strained.", "shortest_distance_across_A": "The shortest distance between an atom of the substrate and one of the film.", "interface_dipole_eV": "How far joining raises the film's levels against the substrate's, from where a common vacuum level puts them."}, "search": ["the learned potential PET-MAD, with D3's dispersion, relaxed 32 placings, and has a work of separation of 0.26 J/m² for this one", "InSe ends, before relaxing and in one cell of its face, in Se, In at 1.3 Å", "Te ends, before relaxing and in one cell of its face, in Te, Te at 1.0 Å, Te at 2.1 Å", "Te is chiral, and the search may have laid it in either hand"], "other_endings": [], "bonding": "shortest distance across 3.49 Å (Te–Se, the film's atom first); contacts within 1.17 times their covalent radii and 0.7 Å of both atoms' shortest: none", "structure": {"cell_A": [[-2.013, 10.459, 0.0], [-14.09, -3.486, 0.0], [0.0, 0.0, 60.48]], "symbols": "Se In In Se Se In In Se Se In In Se Se In In Se Se In In Se Se In In Se Se In In Se Se In In Se Se In In Se Se In In Se Se In In Se Se In In Se Se In In Se Se In In Se Se In In Se Se In In Se Se In In Se Se In In Se Se In In Se Se In In Se Se In In Se Se In In Se Se In In Se Se In In Se Se In In Se Se In In Se Se In In Se Se In In Se Se In In Se Se In In Se Se In In Se Se In In Se Se In In Se Te Te Te Te Te Te Te Te Te Te Te Te Te Te Te Te Te Te Te Te Te Te Te Te Te Te Te Te Te Te Te Te Te Te Te Te Te Te Te Te Te Te Te Te Te Te Te Te Te Te Te Te Te Te Te Te Te Te Te Te Te Te Te Te Te Te Te Te Te Te Te Te Te Te Te Te Te Te Te Te Te Te Te Te Te Te Te Te Te Te Te Te Te Te Te Te Te Te Te Te Te Te Te Te Te Te Te Te", "substrate_atoms": 132, "positions_from_the_learned_potential_A": [[-12.07, 2.33, 6.57], [-10.06, 1.17, 7.84], [-10.06, 1.16, 10.63], [-12.08, 2.32, 11.9], [-10.06, 1.16, 15.03], [-12.08, 2.32, 16.3], [-12.08, 2.32, 19.09], [-10.06, 1.16, 20.36], [-12.08, 2.32, 23.49], [-10.07, 1.16, 24.75], [-10.08, 1.14, 27.54], [-12.07, 2.31, 28.86], [-14.08, 5.82, 6.57], [-12.07, 4.66, 7.84], [-12.08, 4.65, 10.63], [-14.09, 5.81, 11.9], [-12.08, 4.65, 15.03], [-14.09, 5.81, 16.3], [-14.09, 5.81, 19.09], [-12.08, 4.65, 20.36], [-14.09, 5.81, 23.49], [-12.07, 4.65, 24.76], [-12.06, 4.63, 27.57], [-14.12, 5.78, 28.77], [-8.04, 2.33, 6.57], [-6.03, 1.17, 7.84], [-6.04, 1.16, 10.63], [-8.05, 2.32, 11.9], [-6.04, 1.16, 15.03], [-8.05, 2.32, 16.3], [-8.05, 2.32, 19.09], [-6.04, 1.16, 20.36], [-8.05, 2.32, 23.49], [-6.04, 1.16, 24.75], [-6.06, 1.14, 27.54], [-8.07, 2.3, 28.81], [-10.06, 5.82, 6.57], [-8.05, 4.66, 7.84], [-8.05, 4.65, 10.63], [-10.06, 5.81, 11.9], [-8.05, 4.65, 15.03], [-10.06, 5.81, 16.3], [-10.06, 5.81, 19.09], [-8.05, 4.65, 20.36], [-10.06, 5.81, 23.49], [-8.05, 4.65, 24.75], [-8.07, 4.64, 27.55], [-10.06, 5.8, 28.88], [-10.06, -1.16, 6.57], [-10.06, 8.14, 7.84], [-10.06, 8.13, 10.63], [-10.06, -1.16, 11.9], [-10.06, 8.13, 15.03], [-10.06, -1.16, 16.3], [-10.06, -1.16, 19.09], [-10.06, 8.13, 20.36], [-10.06, -1.16, 23.49], [-10.06, 8.13, 24.76], [-10.06, 8.1, 27.57], [-10.09, -1.2, 28.8], [-4.02, 2.33, 6.57], [-2.01, 1.17, 7.84], [-2.01, 1.16, 10.63], [-4.03, 2.32, 11.9], [-2.01, 1.16, 15.03], [-4.03, 2.32, 16.3], [-4.03, 2.32, 19.09], [-2.01, 1.16, 20.36], [-4.03, 2.32, 23.49], [-2.01, 1.16, 24.75], [-2.0, 1.17, 27.55], [-4.04, 2.32, 28.81], [-6.03, 5.82, 6.57], [-4.02, 4.66, 7.84], [-4.03, 4.65, 10.63], [-6.04, 5.81, 11.9], [-4.03, 4.65, 15.03], [-6.04, 5.81, 16.3], [-6.04, 5.81, 19.09], [-4.03, 4.65, 20.36], [-6.04, 5.81, 23.49], [-4.03, 4.65, 24.74], [-4.06, 4.64, 27.52], [-6.04, 5.81, 28.82], [-6.03, -1.16, 6.57], [-6.03, 8.14, 7.84], [-6.04, 8.13, 10.63], [-6.04, -1.16, 11.9], [-6.04, 8.13, 15.03], [-6.04, -1.16, 16.3], [-6.04, -1.16, 19.09], [-6.04, 8.13, 20.36], [-6.04, -1.16, 23.49], [-6.04, 8.14, 24.75], [-6.04, 8.14, 27.55], [-6.05, -1.17, 28.86], [-14.08, -1.16, 6.57], [-12.07, -2.32, 7.84], [-12.08, -2.32, 10.63], [-14.09, -1.16, 11.9], [-12.08, -2.32, 15.03], [-14.09, -1.16, 16.3], [-14.09, -1.16, 19.09], [-12.08, -2.32, 20.36], [-14.09, -1.16, 23.49], [-12.08, -2.32, 24.74], [-12.1, -2.34, 27.52], [-14.08, -1.16, 28.84], [-2.01, 5.82, 6.57], [-14.08, 1.17, 7.84], [-14.09, 1.16, 10.63], [-2.01, 5.81, 11.9], [-14.09, 1.16, 15.03], [-2.01, 5.81, 16.3], [-2.01, 5.81, 19.09], [-14.09, 1.16, 20.36], [-2.01, 5.81, 23.49], [-14.09, 1.16, 24.76], [-14.07, 1.16, 27.55], [-2.04, 5.8, 28.77], [-4.02, 9.3, 6.57], [-2.01, 8.14, 7.84], [-2.01, 8.13, 10.63], [-4.03, 9.3, 11.9], [-2.01, 8.13, 15.03], [-4.03, 9.3, 16.3], [-4.03, 9.3, 19.09], [-2.01, 8.13, 20.36], [-4.03, 9.3, 23.49], [-2.02, 8.14, 24.73], [-2.05, 8.13, 27.5], [-4.02, 9.3, 28.83], [-14.14, -0.24, 53.91], [-12.96, -2.58, 52.96], [-10.47, -1.7, 51.84], [-0.64, 1.32, 49.85], [-11.87, -0.47, 48.82], [-13.08, 6.8, 47.76], [-13.82, -0.09, 45.88], [-12.71, -2.5, 44.85], [-10.23, -1.62, 43.79], [-0.57, 1.36, 41.91], [-11.87, -0.47, 40.88], [-13.08, 6.8, 39.82], [-13.82, -0.09, 37.94], [-12.71, -2.5, 36.91], [-10.22, -1.62, 35.87], [-0.4, 1.34, 33.84], [-11.66, -0.44, 32.78], [-12.82, 6.75, 31.86], [-3.74, 9.63, 53.91], [-2.56, 7.3, 52.96], [-14.16, 4.69, 51.84], [-4.33, 7.71, 49.85], [-15.56, 5.92, 48.82], [-14.76, 2.73, 47.76], [-3.42, 9.78, 45.88], [-2.31, 7.37, 44.85], [-13.92, 4.77, 43.79], [-4.26, 7.75, 41.91], [-15.56, 5.92, 40.88], [-14.76, 2.73, 39.82], [-3.42, 9.78, 37.94], [-2.31, 7.37, 36.91], [-13.91, 4.76, 35.86], [-4.09, 7.72, 33.85], [-15.35, 5.94, 32.74], [-14.54, 2.6, 31.79], [-12.47, 3.82, 53.91], [-11.28, 1.49, 52.96], [-8.8, 2.37, 51.84], [-13.05, 1.9, 49.85], [-10.2, 3.6, 48.82], [-9.39, 0.41, 47.76], [-12.15, 3.97, 45.88], [-11.03, 1.56, 44.85], [-8.55, 2.44, 43.79], [-12.99, 1.94, 41.91], [-10.2, 3.6, 40.88], [-9.39, 0.41, 39.82], [-12.15, 3.97, 37.94], [-11.03, 1.56, 36.91], [-8.53, 2.45, 35.87], [-12.82, 1.93, 33.9], [-10.02, 3.62, 32.84], [-9.15, 0.43, 31.92], [-7.1, 1.5, 53.91], [-5.92, -0.84, 52.96], [-3.43, 0.04, 51.84], [-7.68, -0.43, 49.85], [-4.83, 1.27, 48.82], [-6.04, 8.55, 47.76], [-6.78, 1.65, 45.88], [-5.67, -0.76, 44.85], [-3.19, 0.12, 43.79], [-7.62, -0.38, 41.91], [-4.83, 1.27, 40.88], [-6.04, 8.55, 39.82], [-6.78, 1.65, 37.94], [-5.67, -0.76, 36.91], [-3.16, 0.1, 35.85], [-7.45, -0.38, 33.99], [-4.69, 1.26, 32.81], [-5.91, 8.5, 31.86], [-10.79, 7.89, 53.91], [-9.61, 5.56, 52.96], [-7.12, 6.43, 51.84], [-11.37, 5.97, 49.85], [-8.52, 7.66, 48.82], [-7.72, 4.48, 47.76], [-10.47, 8.04, 45.88], [-9.36, 5.63, 44.85], [-6.88, 6.51, 43.79], [-11.31, 6.01, 41.91], [-8.52, 7.66, 40.88], [-7.72, 4.48, 39.82], [-10.47, 8.04, 37.94], [-9.36, 5.63, 36.91], [-6.85, 6.51, 35.87], [-11.15, 6.01, 33.98], [-8.39, 7.66, 32.86], [-7.54, 4.49, 31.92], [-5.42, 5.57, 53.91], [-4.24, 3.23, 52.96], [-1.75, 4.11, 51.84], [-6.0, 3.64, 49.85], [-3.15, 5.34, 48.82], [-2.35, 2.15, 47.76], [-5.1, 5.72, 45.88], [-3.99, 3.31, 44.85], [-1.51, 4.19, 43.79], [-5.94, 3.68, 41.91], [-3.15, 5.34, 40.88], [-2.35, 2.15, 39.82], [-5.1, 5.72, 37.94], [-3.99, 3.31, 36.91], [-1.49, 4.17, 35.85], [-5.76, 3.68, 33.94], [-2.97, 5.33, 32.76], [-2.19, 2.04, 31.79]], "relaxed_positions_A": [[-12.07, 2.33, 6.57], [-10.06, 1.17, 7.84], [-10.06, 1.16, 10.63], [-12.08, 2.32, 11.9], [-10.06, 1.16, 15.03], [-12.08, 2.32, 16.3], [-12.08, 2.32, 19.09], [-10.06, 1.16, 20.36], [-12.08, 2.32, 23.49], [-10.07, 1.16, 24.75], [-10.08, 1.14, 27.53], [-12.07, 2.31, 28.85], [-14.08, 5.82, 6.57], [-12.07, 4.66, 7.84], [-12.08, 4.65, 10.63], [-14.09, 5.81, 11.9], [-12.08, 4.65, 15.03], [-14.09, 5.81, 16.3], [-14.09, 5.81, 19.09], [-12.08, 4.65, 20.36], [-14.09, 5.81, 23.49], [-12.07, 4.65, 24.76], [-12.06, 4.63, 27.56], [-14.13, 5.78, 28.76], [-8.04, 2.33, 6.57], [-6.03, 1.17, 7.84], [-6.04, 1.16, 10.63], [-8.05, 2.32, 11.9], [-6.04, 1.16, 15.03], [-8.05, 2.32, 16.3], [-8.05, 2.32, 19.09], [-6.04, 1.16, 20.36], [-8.05, 2.32, 23.49], [-6.04, 1.16, 24.75], [-6.06, 1.14, 27.54], [-8.07, 2.31, 28.8], [-10.06, 5.82, 6.57], [-8.05, 4.66, 7.84], [-8.05, 4.65, 10.63], [-10.06, 5.81, 11.9], [-8.05, 4.65, 15.03], [-10.06, 5.81, 16.3], [-10.06, 5.81, 19.09], [-8.05, 4.65, 20.36], [-10.06, 5.81, 23.49], [-8.05, 4.65, 24.75], [-8.06, 4.65, 27.55], [-10.06, 5.8, 28.86], [-10.06, -1.16, 6.57], [-10.06, 8.14, 7.84], [-10.06, 8.13, 10.63], [-10.06, -1.16, 11.9], [-10.06, 8.13, 15.03], [-10.06, -1.16, 16.3], [-10.06, -1.16, 19.09], [-10.06, 8.13, 20.36], [-10.06, -1.16, 23.49], [-10.06, 8.13, 24.76], [-10.06, 8.11, 27.56], [-10.1, -1.2, 28.78], [-4.02, 2.33, 6.57], [-2.01, 1.17, 7.84], [-2.01, 1.16, 10.63], [-4.03, 2.32, 11.9], [-2.01, 1.16, 15.03], [-4.03, 2.32, 16.3], [-4.03, 2.32, 19.09], [-2.01, 1.16, 20.36], [-4.03, 2.32, 23.49], [-2.01, 1.16, 24.76], [-2.01, 1.18, 27.55], [-4.05, 2.33, 28.8], [-6.03, 5.82, 6.57], [-4.02, 4.66, 7.84], [-4.03, 4.65, 10.63], [-6.04, 5.81, 11.9], [-4.03, 4.65, 15.03], [-6.04, 5.81, 16.3], [-6.04, 5.81, 19.09], [-4.03, 4.65, 20.36], [-6.04, 5.81, 23.49], [-4.03, 4.65, 24.73], [-4.07, 4.64, 27.5], [-6.04, 5.81, 28.8], [-6.03, -1.16, 6.57], [-6.03, 8.14, 7.84], [-6.04, 8.13, 10.63], [-6.04, -1.16, 11.9], [-6.04, 8.13, 15.03], [-6.04, -1.16, 16.3], [-6.04, -1.16, 19.09], [-6.04, 8.13, 20.36], [-6.04, -1.16, 23.49], [-6.04, 8.14, 24.76], [-6.04, 8.15, 27.55], [-6.05, -1.16, 28.84], [-14.08, -1.16, 6.57], [-12.07, -2.32, 7.84], [-12.08, -2.32, 10.63], [-14.09, -1.16, 11.9], [-12.08, -2.32, 15.03], [-14.09, -1.16, 16.3], [-14.09, -1.16, 19.09], [-12.08, -2.32, 20.36], [-14.09, -1.16, 23.49], [-12.08, -2.32, 24.74], [-12.1, -2.34, 27.51], [-14.08, -1.16, 28.83], [-2.01, 5.82, 6.57], [-14.08, 1.17, 7.84], [-14.09, 1.16, 10.63], [-2.01, 5.81, 11.9], [-14.09, 1.16, 15.03], [-2.01, 5.81, 16.3], [-2.01, 5.81, 19.09], [-14.09, 1.16, 20.36], [-2.01, 5.81, 23.49], [-14.09, 1.16, 24.76], [-14.08, 1.16, 27.56], [-2.05, 5.8, 28.76], [-4.02, 9.3, 6.57], [-2.01, 8.14, 7.84], [-2.01, 8.13, 10.63], [-4.03, 9.3, 11.9], [-2.01, 8.13, 15.03], [-4.03, 9.3, 16.3], [-4.03, 9.3, 19.09], [-2.01, 8.13, 20.36], [-4.03, 9.3, 23.49], [-2.02, 8.13, 24.73], [-2.05, 8.13, 27.5], [-4.02, 9.31, 28.81], [-14.1, -0.26, 53.86], [-12.92, -2.59, 52.9], [-10.43, -1.71, 51.79], [-0.59, 1.31, 49.79], [-11.83, -0.48, 48.76], [-13.04, 6.79, 47.7], [-13.78, -0.1, 45.82], [-12.67, -2.51, 44.79], [-10.19, -1.63, 43.74], [-0.53, 1.35, 41.85], [-11.83, -0.48, 40.82], [-13.04, 6.79, 39.77], [-13.78, -0.1, 37.88], [-12.67, -2.51, 36.85], [-10.16, -1.62, 35.82], [-0.4, 1.35, 33.85], [-11.69, -0.45, 32.82], [-12.83, 6.78, 31.9], [-3.7, 9.62, 53.86], [-2.52, 7.29, 52.9], [-14.12, 4.68, 51.79], [-4.28, 7.7, 49.79], [-15.52, 5.91, 48.76], [-14.72, 2.72, 47.7], [-3.38, 9.77, 45.82], [-2.27, 7.36, 44.79], [-13.88, 4.76, 43.74], [-4.22, 7.74, 41.85], [-15.52, 5.91, 40.82], [-14.72, 2.72, 39.77], [-3.38, 9.77, 37.88], [-2.27, 7.36, 36.85], [-13.86, 4.76, 35.82], [-4.08, 7.74, 33.86], [-15.37, 5.93, 32.78], [-14.54, 2.64, 31.84], [-12.42, 3.81, 53.86], [-11.24, 1.48, 52.9], [-8.75, 2.36, 51.79], [-13.0, 1.89, 49.79], [-10.15, 3.59, 48.76], [-9.35, 0.4, 47.7], [-12.1, 3.96, 45.82], [-10.99, 1.55, 44.79], [-8.51, 2.43, 43.74], [-12.94, 1.93, 41.85], [-10.15, 3.59, 40.82], [-9.35, 0.4, 39.77], [-12.1, 3.96, 37.88], [-10.99, 1.55, 36.85], [-8.48, 2.45, 35.82], [-12.82, 1.94, 33.91], [-10.05, 3.61, 32.87], [-9.16, 0.43, 31.94], [-7.05, 1.49, 53.86], [-5.87, -0.85, 52.9], [-3.38, 0.03, 51.79], [-7.64, -0.44, 49.79], [-4.78, 1.26, 48.76], [-5.99, 8.53, 47.7], [-6.73, 1.64, 45.82], [-5.62, -0.77, 44.79], [-3.14, 0.11, 43.74], [-7.57, -0.39, 41.85], [-4.78, 1.26, 40.82], [-5.99, 8.53, 39.77], [-6.73, 1.64, 37.88], [-5.62, -0.77, 36.85], [-3.11, 0.1, 35.81], [-7.44, -0.37, 33.99], [-4.7, 1.26, 32.85], [-5.9, 8.5, 31.88], [-10.74, 7.88, 53.86], [-9.56, 5.54, 52.9], [-7.07, 6.42, 51.79], [-11.33, 5.96, 49.79], [-8.47, 7.65, 48.76], [-7.67, 4.47, 47.7], [-10.42, 8.03, 45.82], [-9.31, 5.62, 44.79], [-6.83, 6.5, 43.74], [-11.26, 6.0, 41.85], [-8.47, 7.65, 40.82], [-7.67, 4.47, 39.77], [-10.42, 8.03, 37.88], [-9.31, 5.62, 36.85], [-6.8, 6.51, 35.82], [-11.14, 6.02, 33.98], [-8.4, 7.66, 32.9], [-7.54, 4.48, 31.93], [-5.38, 5.56, 53.86], [-4.19, 3.22, 52.9], [-1.71, 4.1, 51.79], [-5.96, 3.63, 49.79], [-3.11, 5.33, 48.76], [-2.3, 2.14, 47.7], [-5.06, 5.71, 45.82], [-3.95, 3.3, 44.79], [-1.47, 4.18, 43.74], [-5.9, 3.67, 41.85], [-3.11, 5.33, 40.82], [-2.3, 2.14, 39.77], [-5.06, 5.71, 37.88], [-3.95, 3.3, 36.85], [-1.44, 4.17, 35.81], [-5.76, 3.69, 33.93], [-2.98, 5.33, 32.81], [-2.18, 2.06, 31.83]], "largest_force_eV_per_A": 0.047}, "run_times": ["structure search with the learned potential PET-MAD and D3 (240 atoms): 282 s on 16 vCPUs (AMD EPYC).", "r²SCAN+rVV10 potentials and edges of a bulk crystal in our DFT code, 2 runs (3 to 8 atoms): 4 to 8 s each on 16 vCPUs (AMD EPYC, Intel Xeon).", "HSE06 band edges of a bulk crystal in our DFT code, 2 runs (3 to 8 atoms): 7 to 14 s each on 16 vCPUs (AMD EPYC, Intel Xeon).", "r²SCAN+rVV10 relaxation of a slab in our DFT code, 3 runs (108 to 240 atoms): 124 to 717 s each on 16 vCPUs (AMD EPYC).", "r²SCAN+rVV10 single point of a slab in our DFT code, 3 runs (108 to 240 atoms): 116 to 427 s each on 16 vCPUs (AMD EPYC)."]}